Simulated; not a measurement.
{"title": "Ordered monolayers of R–SH (R = 1H,1H,2H,2H-perfluorohexyl) on bare Cu(111)", "method": "Plane-wave PAW DFT in VASP 6.6.1, at 0 K with no vibrations. rev-vdW-DF2 relaxed the structures, and r²SCAN+rVV10, optB88-vdW and BEEF-vdW are single points on those. The three vdW-DFs use VASP's recommended PAW datasets at 500 eV, and r²SCAN+rVV10 harder ones at 600 eV. The single points have real-space projectors, a dipole correction and on a metal a finer mesh of k-points than the relaxations. Smearing is Gaussian, of 0.15 eV on a metal and otherwise 0.03, and energies are extrapolated to none. At each density, rigid molecules with extended chains were packed from random starts, the learned potential PET-MAD-S with D3 relaxed and varied the best of those, and DFT relaxed the lowest few. The free molecule is the lowest of up to four conformers, with its chain extended.", "known_errors": "This kind of calculation missed our marks against measured monolayers, each of which was compared at its measured density, or else at the one with the lowest energy per molecule. For 33 layers the change of work function was off by 0.5 to 0.6 eV (69 to 87%, by the functional), mostly too negative, which is about as poor as guessing one value. Only 8 of those were measured from a clean face, and there rev-vdW-DF2 was off by 0.4 eV (56%). The tilts of 22 were off by 23° (109%), mostly too large. The thicknesses of 13 were off by 18%, and the densities of 18 by 19%, both mostly too small. The energies are unchecked. A second, harder search of 55 random layers found a packing over 0.1 eV lower for 3 of them, by up to 0.3 eV (16%). It moved their changes of work function, which depend strongly on the packing, by about 0.14 eV (12%) on average, and by up to 1.6 eV. Finer k-points moved 16 layers' energies by at most 0.02 eV (0.3% on average). The layer is a perfect crystal with at most three molecules in its cell, on a flat face. So small a cell can space the heads unevenly, which overstates a layer's crowding. A real layer has disordered chains, domains and pinholes, and may rebuild the face, as thiolates do on Cu, Ag and Au by binding adatoms. The search started from the stated form of the head, with acidic protons free to move, so another form may be lower. No barrier to forming the layer, or to its falling apart, was calculated. The energies leave out the entropy that a gas loses on binding, and any solvent, so they don't by themselves say which density forms. ", "face": {"name": "bare Cu(111)", "made": "The slab was cut from the bulk crystal, with 4 atomic layers. The lowest 2 are held at the bulk's places. It keeps the lattice constants of r²SCAN+rVV10, and was relaxed again in each layer's own cell."}, "molecule": {"formula": "C₆H₅F₉S", "smiles": "SCCC(F)(F)C(F)(F)C(F)(F)C(F)(F)F", "R": "1H,1H,2H,2H-perfluorohexyl"}, "equation": "R–SH → RS* + ½ H₂", "notation": "* marks what is on the face, and a negative energy is downhill from the clean face and the gas. A tilt is from the face's normal, and the thickness runs from the clean face's highest atom to each molecule's highest, both other than H, and is averaged over the cell's molecules. The change of work function is that of the vacuum level over the face, against that under the slab.", "layers": [{"molecules_per_nm²": 3.64, "area_per_molecule_Å²": 27.4, "molecules_in_the_cell": 2, "k_points": "4×8", "energy_of_the_equation_per_molecule_eV": {"rev-vdW-DF2": -1.53, "r²SCAN+rVV10": -1.86, "optB88-vdW": -1.79, "BEEF-vdW": -1.27}, "energy_per_area_in_rev-vdW-DF2_eV_per_nm²": -5.6, "change_of_work_function_eV": {"rev-vdW-DF2": 0.27, "r²SCAN+rVV10": 0.25, "optB88-vdW": 0.33, "BEEF-vdW": 0.44}, "work_function_of_the_clean_slab_eV": {"rev-vdW-DF2": 5.05, "r²SCAN+rVV10": 4.93, "optB88-vdW": 5.06, "BEEF-vdW": 4.97}, "tilt_of_each_tail_degrees": [40, 31], "thickness_Å": 9.2, "gauche_bonds_within_the_cell's_tails": 0, "each_molecule's_bonds_to_the_face_Å": ["S–Cu 2.27, S–Cu 2.27, S–Cu 2.88", "S–Cu 2.28, S–Cu 2.29, S–Cu 2.66"], "packings_relaxed_with_the_potential": 80, "DFT's_other_packings_above_it_eV_per_molecule": [0.02, 0.05]}, {"molecules_per_nm²": 3.04, "area_per_molecule_Å²": 32.9, "molecules_in_the_cell": 1, "k_points": "6×8", "energy_of_the_equation_per_molecule_eV": {"rev-vdW-DF2": -1.57, "r²SCAN+rVV10": -1.9, "optB88-vdW": -1.83, "BEEF-vdW": -1.28}, "energy_per_area_in_rev-vdW-DF2_eV_per_nm²": -4.8, "change_of_work_function_eV": {"rev-vdW-DF2": 0.0, "r²SCAN+rVV10": -0.02, "optB88-vdW": 0.03, "BEEF-vdW": 0.14}, "work_function_of_the_clean_slab_eV": {"rev-vdW-DF2": 5.06, "r²SCAN+rVV10": 4.94, "optB88-vdW": 5.07, "BEEF-vdW": 4.97}, "tilt_of_each_tail_degrees": [50], "thickness_Å": 8.2, "gauche_bonds_within_the_cell's_tails": 0, "each_molecule's_bonds_to_the_face_Å": ["S–Cu 2.28, S–Cu 2.28, S–Cu 2.88"], "packings_relaxed_with_the_potential": 56, "DFT's_other_packings_above_it_eV_per_molecule": [0.12, 0.15]}, {"molecules_per_nm²": 2.6, "area_per_molecule_Å²": 38.4, "molecules_in_the_cell": 1, "k_points": "7×7", "energy_of_the_equation_per_molecule_eV": {"rev-vdW-DF2": -1.43, "r²SCAN+rVV10": -1.72, "optB88-vdW": -1.65, "BEEF-vdW": -1.15}, "energy_per_area_in_rev-vdW-DF2_eV_per_nm²": -3.7, "change_of_work_function_eV": {"rev-vdW-DF2": 0.23, "r²SCAN+rVV10": 0.22, "optB88-vdW": 0.24, "BEEF-vdW": 0.38}, "work_function_of_the_clean_slab_eV": {"rev-vdW-DF2": 5.08, "r²SCAN+rVV10": 4.97, "optB88-vdW": 5.09, "BEEF-vdW": 4.99}, "tilt_of_each_tail_degrees": [54], "thickness_Å": 7.6, "gauche_bonds_within_the_cell's_tails": 0, "each_molecule's_bonds_to_the_face_Å": ["S–Cu 2.27, S–Cu 2.29, S–Cu 2.75"], "packings_relaxed_with_the_potential": 55, "DFT's_other_packings_above_it_eV_per_molecule": [0.03, 0.08]}], "between_the_densities": {"molecules_per_nm²_with_the_lowest_energy_per_molecule": {"rev-vdW-DF2": 3.04, "r²SCAN+rVV10": 3.04, "optB88-vdW": 3.04, "BEEF-vdW": 3.04}, "one_density_is_within_0.05_eV_of_the_lowest_in_every_method": true, "energy_of_each_added_molecule_eV": {"from 2.60 to 3.04 per nm²": {"rev-vdW-DF2": -2.4, "r²SCAN+rVV10": -3.0, "optB88-vdW": -3.0, "BEEF-vdW": -2.1}, "from 3.04 to 3.64 per nm²": {"rev-vdW-DF2": -1.3, "r²SCAN+rVV10": -1.6, "optB88-vdW": -1.6, "BEEF-vdW": -1.2}}, "note": "An added molecule's energy is a small difference between two layers, which magnifies their errors several times."}, "structure_of_one_layer": {"molecules_per_nm²": 3.04, "cell_Å": [[5.035, 4.36, 0.0], [-2.518, 4.36, 0.0], [0.0, 0.0, 36.0]], "atoms_Å": ["Cu 0.00 1.45 1.00 held", "Cu -1.26 5.09 3.06 held", "Cu 0.01 4.38 5.15", "Cu 1.27 3.63 7.16", "Cu 1.26 3.63 1.00 held", "Cu 2.52 2.91 3.06 held", "Cu 1.26 6.55 5.15", "Cu 2.57 5.82 7.17", "Cu 2.52 5.81 1.00 held", "Cu 3.78 5.09 3.06 held", "Cu 5.03 4.35 5.16", "Cu -1.23 3.63 7.19", "Cu -1.26 3.63 1.00 held", "Cu 0.00 2.91 3.06 held", "Cu 1.28 2.17 5.13", "Cu 0.01 5.79 7.31", "Cu 0.00 5.81 1.00 held", "Cu 1.26 5.09 3.06 held", "Cu 2.53 4.36 5.14", "Cu 3.80 3.68 7.33", "Cu 3.78 3.63 1.00 held", "Cu 2.52 7.27 3.06 held", "Cu 3.79 6.55 5.11", "Cu 0.02 1.46 7.19", "S 0.79 6.83 9.19", "C -0.67 7.44 10.15", "C -1.25 6.29 10.96", "C -2.55 6.67 11.65", "F -3.54 6.90 10.71", "F -2.41 7.85 12.36", "C -3.04 5.57 12.64", "F -3.11 4.40 11.93", "F -2.08 5.44 13.61", "C -4.41 5.79 13.34", "F -5.40 5.83 12.38", "F -4.39 6.97 14.01", "C -4.82 4.68 14.37", "F -6.07 4.96 14.82", "F -4.85 3.46 13.79", "F -3.98 4.65 15.41", "H -0.31 8.26 10.79", "H -1.43 7.86 9.47", "H -0.53 5.95 11.73", "H -1.47 5.43 10.31"]}, "run_times": ["rev-vdW-DF2 relaxation of a molecule in VASP, with the learned potential PET-MAD-S choosing the steps (21 atoms): 427 s on 32 vCPUs (AMD EPYC).", "single points of a molecule in VASP, in rev-vdW-DF2, optB88-vdW, BEEF-vdW (21 atoms): 1,040 s on 32 vCPUs (AMD EPYC).", "single points of a molecule in VASP, in r²SCAN+rVV10 (21 atoms): 209 s on 32 vCPUs (AMD EPYC).", "rev-vdW-DF2 relaxation of a molecule in VASP, with the learned potential PET-MAD-S choosing the steps (2 atoms): 160 s on 8 vCPUs (AMD EPYC).", "single points of a molecule in VASP, in rev-vdW-DF2, optB88-vdW, BEEF-vdW (2 atoms): 206 s on 8 vCPUs (AMD EPYC).", "single points of a molecule in VASP, in r²SCAN+rVV10 (2 atoms): 183 s on 8 vCPUs (AMD EPYC).", "search over packings with the learned potential PET-MAD-S and D3 (80 atoms): 556 s on 32 vCPUs (AMD EPYC).", "rev-vdW-DF2 relaxation in VASP, with the learned potential PET-MAD-S choosing the steps, 4 runs (80 atoms): 2,352 to 11,174 s each on 32 vCPUs (AMD EPYC, Intel Xeon).", "rev-vdW-DF2 relaxation in VASP, with the learned potential PET-MAD-S choosing the steps, 12 runs (24 to 48 atoms): 748 to 4,861 s each on 16 vCPUs (AMD EPYC, Intel Xeon).", "single points in VASP, in rev-vdW-DF2, optB88-vdW, BEEF-vdW (80 atoms): 4,424 s on 32 vCPUs (AMD EPYC).", "single points in VASP, in r²SCAN+rVV10, 6 runs (24 to 80 atoms): 1,067 to 5,013 s each on 32 vCPUs (AMD EPYC, Intel Xeon).", "single points in VASP, in rev-vdW-DF2, with spin (80 atoms): 1,325 s on 32 vCPUs (AMD EPYC).", "single points in VASP, in rev-vdW-DF2, optB88-vdW, BEEF-vdW, 5 runs (24 to 48 atoms): 2,050 to 3,795 s each on 16 vCPUs (AMD EPYC, Intel Xeon).", "search over packings with the learned potential PET-MAD-S and D3, 2 runs (44 to 48 atoms): 157 to 233 s each on 16 vCPUs (AMD EPYC, Intel Xeon).", "single points in VASP, in rev-vdW-DF2, with spin, 2 runs (44 to 48 atoms): 774 to 1,808 s each on 16 vCPUs (AMD EPYC)."]}